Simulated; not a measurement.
{"series": "Adsorption of Cl on α-Al₂O₃(0001)", "what_changes": "how the surface is ended", "about": "These values are gathered from the members' own records, and the series may have further members that aren't given here. A pair of members is compared in the methods that have both. The methods disagree on it if two put it in opposite orders, each by more than any stated margin, and it's otherwise too close to tell if one is within that margin. Signs are counted likewise. A percentage is null where the mean size is within the margin. Agreement between methods doesn't show that they're right.", "quantities": [{"quantity": "adsorption energy, in eV", "methods_and_checks": ["Plane-wave PAW DFT, with one adsorbate in a periodic slab's cell. A learned potential proposed the poses, r²SCAN+rVV10 relaxed the best, and the other functionals took its lowest structure, which they relaxed again on metals and left as it was elsewhere, so another form may be lower in them. Each value is for the lowest structure found in which the adsorbate stays whole, counted from the clean slab and the free adsorbate, and is negative for binding. A member that reacted in every start, or in effect in its lowest structure, is missing. Reactions weren't searched for and no barrier was calculated, so a member with no remark on a lower product may be only metastable too. Members can also differ in their cell, as each one's coverage shows, and unlike surfaces in their slab's thickness and in how fully they're ended."], "members": [{"member": "bare α-Al₂O₃(0001)", "note": "0.7 per nm²; Cl bonded to the surface's Al at 2.13 Å; its class is unchecked against measurements; its own record has a doubt", "r²SCAN+rVV10": -1.9, "rev-vdW-DF2": -1.99, "RPBE-D3": -1.96, "HSE06-D3": -1.5}, {"member": "chlorinated α-Al₂O₃(0001), with 5.1 terminal Cl and 5.1 bridging OH per nm²", "note": "0.7 per nm²; Cl partly bonded to the surface's Cl at 2.69 Å, hydrogen-bonded; its class is unchecked against measurements", "r²SCAN+rVV10": -0.85, "rev-vdW-DF2": -0.96, "RPBE-D3": -0.7, "HSE06-D3": -0.72, "ωB97M-V": -0.47}, {"member": "fluorinated α-Al₂O₃(0001), with 15.3 bridging F per nm²", "note": "0.7 per nm²; no bond to the surface; its class is unchecked against measurements", "r²SCAN+rVV10": -0.14, "rev-vdW-DF2": -0.13, "RPBE-D3": -0.12, "HSE06-D3": -0.15, "ωB97M-V": -0.08}, {"member": "fluorinated α-Al₂O₃(0001), with 5.1 terminal F and 5.1 bridging F per nm²", "note": "0.7 per nm²; Cl bonded to the surface's Al at 2.42 Å; its class is unchecked against measurements", "r²SCAN+rVV10": -0.59, "rev-vdW-DF2": -0.58, "RPBE-D3": -0.41, "HSE06-D3": -0.42, "ωB97M-V": -0.32}, {"member": "hydroxylated α-Al₂O₃(0001), with 15.3 bridging OH per nm²", "note": "0.7 per nm²; Cl partly bonded to the surface's O at 2.36 Å, hydrogen-bonded; its class is unchecked against measurements", "r²SCAN+rVV10": -1.1, "rev-vdW-DF2": -1.17, "RPBE-D3": -1.08, "HSE06-D3": -0.94, "ωB97M-V": -0.72}, {"member": "hydroxylated α-Al₂O₃(0001), with 5.1 terminal OH and 5.1 bridging OH per nm²", "note": "0.7 per nm²; Cl partly bonded to the surface's O at 2.46 Å, hydrogen-bonded; its class is unchecked against measurements", "r²SCAN+rVV10": -1.02, "rev-vdW-DF2": -1.08, "RPBE-D3": -0.95, "HSE06-D3": -0.83, "ωB97M-V": -0.59}], "agreement": {"margin": 0.05, "all methods": {"on_each_member's_sign": {"agree": 6, "disagree": 0}, "on_each_pair's_order": {"agree": 15, "disagree": 0}}, "rev-vdW-DF2 against r²SCAN+rVV10": {"on_each_member's_sign": {"agree": 6, "disagree": 0}, "on_each_pair's_order": {"agree": 15, "disagree": 0}, "mean_difference": -0.0517, "mean_absolute_difference_as_percent_of_the_mean_size": 6.2, "mean_absolute_difference_in_changes_between_members_as_percent_of_their_mean_size": 8.7}, "RPBE-D3 against r²SCAN+rVV10": {"on_each_member's_sign": {"agree": 6, "disagree": 0}, "on_each_pair's_order": {"agree": 15, "disagree": 0}, "mean_difference": 0.0633, "mean_absolute_difference_as_percent_of_the_mean_size": 8.9, "mean_absolute_difference_in_changes_between_members_as_percent_of_their_mean_size": 15.6}, "HSE06-D3 against r²SCAN+rVV10": {"on_each_member's_sign": {"agree": 6, "disagree": 0}, "on_each_pair's_order": {"agree": 15, "disagree": 0}, "mean_difference": 0.173, "mean_absolute_difference_as_percent_of_the_mean_size": 18.9, "mean_absolute_difference_in_changes_between_members_as_percent_of_their_mean_size": 21.3}, "ωB97M-V against r²SCAN+rVV10": {"on_each_member's_sign": {"agree": 5, "disagree": 0}, "on_each_pair's_order": {"agree": 10, "disagree": 0}, "mean_difference": 0.304, "mean_absolute_difference_as_percent_of_the_mean_size": 41.1, "mean_absolute_difference_in_changes_between_members_as_percent_of_their_mean_size": 36.2}}}]}